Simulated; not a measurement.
{"material": "R-3m GeSb₂Te₄(0001) on P6₃/mmc BN(0001)", "family": "junctions of semiconductors and insulators", "design": {"substrate": "BN", "film": "GeSb2Te4", "fit": 1}, "method": "One abrupt interface between two stoichiometric slabs in vacuum, at 0 K, with the film strained to the substrate. Indices are on the axes of each space group's standard setting. Each crystal was relaxed beforehand in r²SCAN+rVV10 in VASP. The learned potential PET-MAD ranked its faces and endings, and with D3 chose the arrangement, and but for magnetic metals and some other magnets set the film's thinning and inner displacements and each slab's far face, which DFT holds as they are. r²SCAN+rVV10 in our DFT code (PAW, 480 eV, dipole correction) relaxed up to 6 Å on each side of the interface, and the same atoms of each slab alone, for up to three pairs of endings. The values are those of the pair with the highest work of separation less the cost of its two cuts, which is the potential's less what the bare slabs gain in DFT. Band edges are those of the unstrained bulk crystals in HSE06, plus any spin–orbit shift, lined up by the atoms' potentials in each slab's middle, and followed to the interface along any field there. The spin–orbit shifts of GeSb₂Te₄ are HSE06's own, on that build. They're how far the whole zone's edges move, against the mean potential, when the coupling is turned on.", "check_against_measurements": {"summary": "The valence offsets were compared with published measurements on 103 pairs, whatever face was measured, and the conduction offsets on 40, many of them derived from measured gaps. They were 0.91 and 0.93 eV off (root mean square). Half of the valence offsets were within 0.38 eV, but 19 missed by over 1 eV, and the worst by 3.9 eV. Sorted afterwards, those with a face that is said to be made neutral by a partly filled plane, or with a warning of a field, did no better than predicting no change, and those with a gap of over 6 eV were about 1.2 eV off. The work and the dipole are unchecked. About a fifth of the library was added after this comparison: most of its magnets, ordered alloys and semimetals, every crystal of over 24 atoms, and those with Pr, Nd or a noble gas.", "properties": {"valence offset": {"bar": "missed, with a mean error in a change of 0.92 eV, against a bar of 0.35 and 1.76 for predicting no change", "least_change_taken_as_resolved": "0.95 eV"}, "conduction offset": {"bar": "missed, with a mean error in a change of 0.70 eV, against a bar of 0.35 and 1.42 for predicting no change", "least_change_taken_as_resolved": "0.95 eV"}}}, "known_limit": "Our DFT code often warns that a k-mesh, which is shifted off Γ, lacks the crystal's symmetry. For 107 bulk crystals with that warning, the HSE06 gaps were within 0.1 eV of VASP's. Its effect on the slabs is untested.", "warnings": ["GeSb₂Te₄ is a small ordered cell, which stands for a crystal whose mixed atoms are usually disordered. Its gap and band edges may differ from a random one's by a few tenths of an eV.", "Nothing tests how far the two crystals would react in time, or whether this interface could be grown. Other faces, endings or oxygen contents can give very different values."], "caution": "Some of these results are doubtful; see the notes after them.", "substrate": {"formula": "BN", "space_group": "P6_3/mmc", "lattice_lengths_A": [2.502, 2.502, 6.471], "face": "(0001)", "cells_in_the_ending": 1, "outer_planes_before_relaxing": "BN, BN at 3.2 Å", "on_the_relaxed_bare_face": "each element's outermost atom lies at a depth of 0.0 Å for B and 0.0 Å for N", "hse06_gap_eV": 5.5, "r2scan_rvv10_gap_without_spin_orbit_coupling_eV": 4.72, "spin_orbit_coupling_included": false, "bare_ionisation_energy_eV": 6.57, "bare_electron_affinity_eV": 1.07}, "film": {"formula": "GeSb2Te4", "space_group": "R-3m", "lattice_lengths_A": [4.26, 4.26, 41.25], "face": "(0001)", "cells_in_the_ending": 1, "outer_planes_before_relaxing": "Te, Sb at 1.7 Å", "on_the_relaxed_bare_face": "each element's outermost atom lies at a depth of 0.0 Å for Te, 1.7 Å for Sb and 5.3 Å for Ge", "note": "The lattice lengths are the unstrained crystal's, and the bare levels the strained film's.", "hse06_gap_eV": 0.12, "r2scan_rvv10_gap_without_spin_orbit_coupling_eV": 0.31, "spin_orbit_coupling_included": true, "bare_ionisation_energy_eV": 4.68, "bare_electron_affinity_eV": 4.56}, "fit": "1 cell of GeSb₂Te₄(0001) on 3 of BN(0001), with [11-20] along [1-100], in 16.3 Å² and 50 atoms; the film is strained by +1.7% and +1.7% in the plane and −2.0% along its normal", "values": {"valence_offset_eV": 2.15, "conduction_offset_eV": -3.23, "work_of_separation_J_per_m2": 0.28, "shortest_distance_across_A": 3.82, "interface_dipole_eV": 0.26, "alignment": "straddling (type I), with the lower conduction edge in GeSb₂Te₄ and the higher valence edge in GeSb₂Te₄"}, "standard_errors": {}, "definitions": {"valence_offset_eV": "The film's valence edge less the substrate's.", "conduction_offset_eV": "The film's conduction edge less the substrate's.", "work_of_separation_J_per_m2": "The energy to part the interface into two relaxed slabs, with the film still strained.", "shortest_distance_across_A": "The shortest distance between an atom of the substrate and one of the film.", "interface_dipole_eV": "How far joining raises the film's levels against the substrate's, from where a common vacuum level puts them."}, "search": ["the learned potential PET-MAD, with D3's dispersion, relaxed 32 placings, and has a work of separation of 0.29 J/m² for this one", "BN ends, before relaxing and in one cell of its face, in BN, BN at 3.2 Å", "GeSb₂Te₄ ends, before relaxing and in one cell of its face, in Te, Sb at 1.7 Å"], "other_endings": [], "bonding": "shortest distance across 3.82 Å (Te–B, the film's atom first); contacts within 1.17 times their covalent radii and 0.7 Å of both atoms' shortest: none", "structure": {"cell_A": [[0.0, 4.334, 0.0], [-3.753, -2.167, 0.0], [0.0, 0.0, 57.6]], "symbols": "B N B N B N B N B N B N B N B N B N B N B N B N B N B N B N B N B N B N Te Sb Te Ge Te Sb Te Te Sb Te Ge Te Sb Te", "substrate_atoms": 36, "positions_from_the_learned_potential_A": [[-2.49, 1.44, 6.71], [-1.23, 0.72, 6.71], [-1.26, 0.71, 10.03], [-2.51, 1.44, 10.03], [-2.5, 1.44, 13.4], [-1.25, 0.72, 13.4], [-1.25, 0.72, 16.63], [-2.5, 1.44, 16.63], [-2.49, 1.45, 19.99], [-1.24, 0.72, 19.99], [-1.27, 0.73, 23.35], [-2.52, 1.46, 23.34], [-3.74, -0.72, 6.71], [-2.49, 2.89, 6.71], [-2.51, 2.88, 10.03], [-0.01, 1.44, 10.03], [-3.75, -0.72, 13.4], [-2.5, -1.44, 13.4], [-2.5, -1.44, 16.63], [-3.75, -0.72, 16.63], [-3.74, -0.72, 19.99], [-2.49, 2.89, 19.99], [-2.52, -1.43, 23.35], [-0.02, 1.46, 23.34], [-1.23, 3.61, 6.71], [-3.74, 0.72, 6.71], [-0.01, 2.88, 10.03], [-1.26, 3.6, 10.03], [-1.25, 3.61, 13.4], [0.0, 2.89, 13.4], [0.0, 2.89, 16.63], [-1.25, 3.61, 16.63], [-1.24, 3.61, 20.0], [-3.74, 0.72, 19.99], [-0.02, 2.9, 23.35], [-1.27, -0.71, 23.34], [-2.51, 0.01, 50.89], [-1.26, 2.18, 49.23], [-0.01, 0.01, 47.25], [-2.52, 0.01, 45.62], [-1.26, 2.17, 43.95], [-0.01, 0.01, 41.97], [-2.51, 0.01, 40.31], [-1.26, 2.18, 37.44], [-0.01, 0.01, 35.78], [-2.51, 0.01, 33.8], [-1.26, 2.18, 32.14], [-0.01, 0.01, 30.51], [-2.52, 0.01, 28.53], [-1.27, 2.18, 26.88]], "relaxed_positions_A": [[-2.49, 1.44, 6.71], [-1.23, 0.72, 6.71], [-1.26, 0.71, 10.03], [-2.51, 1.44, 10.03], [-2.5, 1.44, 13.4], [-1.25, 0.72, 13.4], [-1.25, 0.72, 16.63], [-2.5, 1.44, 16.63], [-2.5, 1.45, 19.98], [-1.25, 0.72, 19.98], [-1.26, 0.74, 23.32], [-2.51, 1.46, 23.32], [-3.74, -0.72, 6.71], [-2.49, 2.89, 6.71], [-2.51, 2.88, 10.03], [-0.01, 1.44, 10.03], [-3.75, -0.72, 13.4], [-2.5, -1.44, 13.4], [-2.5, -1.44, 16.63], [-3.75, -0.72, 16.63], [-3.75, -0.72, 19.98], [-2.5, 2.89, 19.98], [-2.51, -1.43, 23.32], [-0.01, 1.46, 23.32], [-1.23, 3.61, 6.71], [-3.74, 0.72, 6.71], [-0.01, 2.88, 10.03], [-1.26, 3.6, 10.03], [-1.25, 3.61, 13.4], [0.0, 2.89, 13.4], [0.0, 2.89, 16.63], [-1.25, 3.61, 16.63], [-1.25, 3.61, 19.98], [-3.75, 0.72, 19.98], [-0.01, 2.9, 23.32], [-1.26, -0.71, 23.32], [-2.52, -0.01, 50.91], [-1.27, 2.16, 49.25], [-0.02, -0.0, 47.27], [-2.53, -0.0, 45.64], [-1.27, 2.16, 43.97], [-0.02, -0.0, 42.0], [-2.52, -0.01, 40.33], [-1.27, 2.16, 37.46], [-0.02, -0.01, 35.8], [-2.52, -0.01, 33.82], [-1.27, 2.16, 32.16], [-0.01, 0.02, 30.49], [-2.53, -0.02, 28.52], [-1.26, 2.18, 26.85]], "largest_force_eV_per_A": 0.027}, "notes_on_the_results": {"warnings": ["Spin–orbit coupling may close or invert GeSb₂Te₄'s gap, so its edges may be out by a few tenths of an eV.", "The comparison with measurements had no search of the whole zone, and took every spin–orbit shift from r²SCAN, so it doesn't test how the edges of GeSb₂Te₄ are found here."]}, "run_times": ["structure search with the learned potential PET-MAD and D3 (50 atoms): 104 s on 16 vCPUs (Intel Xeon).", "r²SCAN+rVV10 potentials and edges of a bulk crystal in our DFT code, 2 runs (4 to 7 atoms): 3 to 18 s each on 16 vCPUs (AMD EPYC, Intel Xeon).", "HSE06 band edges of a bulk crystal in our DFT code, 2 runs (4 to 7 atoms): 4 to 31 s each on 16 vCPUs (AMD EPYC).", "r²SCAN+rVV10 relaxation of a slab in our DFT code, 3 runs (14 to 50 atoms): 25 to 72 s each on 16 vCPUs (AMD EPYC).", "r²SCAN+rVV10 single point of a slab in our DFT code, 3 runs (14 to 50 atoms): 10 to 44 s each on 16 vCPUs (AMD EPYC).", "HSE06 band edges of BN, at listed points and over the zone, in our DFT code (4 atoms): 6 s on 16 vCPUs (AMD EPYC).", "HSE06 band edges of GeSb₂Te₄, at listed points and over the zone, in our DFT code (7 atoms): 35 s on 16 vCPUs (Intel Xeon).", "HSE06 band edges of GeSb₂Te₄ over the zone, without and with spin–orbit coupling, each started from r²SCAN, in our DFT code (7 atoms): 131 s on 16 vCPUs (Intel Xeon)."]}